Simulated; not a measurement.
{"series": "Substitutional V at the basal ⟨a⟩ edge dislocation in hcp elements", "what_changes": "the host", "about": "These values are gathered from the members' own records, and the series may have further members that aren't given here. A pair of members is compared in the methods that have both. The methods disagree on it if two put it in opposite orders, each by more than any stated margin, and it's otherwise too close to tell if one is within that margin. Signs are counted likewise. A percentage is null where the mean size is within the margin. Agreement between methods doesn't show that they're right.", "quantities": [{"quantity": "the binding energy at the best place found, in eV (positive for attraction)", "methods_and_checks": ["Plane-wave PAW DFT, on periodic arrays of dislocations 1 to 4 nm apart. PBEsol relaxed the structures, or RPBE those of Fe, Co and Ni, and the other methods are single points. This kind of calculation narrowly missed its check against measurements. r²SCAN gave 9 of 13 bindings within a factor of 1.5 (median error 18%), while H in Al, N in Fe, O in Ta and Ag in Al were 36 to 70% too weak. Differences between like cases had 13 of 16 signs right, but a median error of 53%, where 50% was allowed. That covers only the hosts Al, Fe, Ni, Cu, Ag, Ta and W."], "members": [{"member": "Co", "note": "Its record lists doubts.", "RPBE": 0.07, "r²SCAN": 0.05}, {"member": "Ru"}]}]}